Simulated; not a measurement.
{"series": "Selective deposition: Hf(OtBu)₄ [tetrakis(tert-butoxo)hafnium] on a layer of each inhibitor on amorphous HfO₂ with 6.7 OH per nm²", "what_changes": "the inhibitor", "about": "These values are gathered from the members' own records, and the series may have further members that aren't given here. A pair of members is compared in the methods that have both. The methods disagree on it if two put it in opposite orders, each by more than any stated margin, and it's otherwise too close to tell if one is within that margin. Signs are counted likewise. A percentage is null where the mean size is within the margin. Agreement between methods doesn't show that they're right.", "quantities": [{"quantity": "the whole precursor's adsorption energy on the full layer, in eV", "methods_and_checks": ["Plane-wave PAW DFT on slabs in the DFT code. Learned potentials proposed the structures, r²SCAN+rVV10 converged them, and any other method is a single point on those. Energies have no zero-point terms. Each member has the fastest of its searched reactions, by transition-state theory at 250 °C and 10 Pa, so the sort can change along the series. A product can fall back until its by-product leaves, or until a further step uses it up, which is assumed to take a second. An H atom that splits off an arriving molecule on a metal is assumed not to return. The layer is one packing in a small periodic cell, on an ideal slab, and a missing molecule repeats in every cell. A real layer has a range of gaps, and boundaries and dirt, and can spread aside to make room. A co-reactant can also change it, as by hydrolysing a silane's remaining ligands. So these numbers don't say whether a real film grows. No barrier in a layer has been checked against a measurement. Forty cases on layers were searched again, from another seed and with twice the effort. In r²SCAN+rVV10, 76 bound states moved by 0.06 eV on average (5% of the binding), and three were lower by 0.2 to 0.9 eV. 126 reactions' tops moved by 0.15 eV (13% of their mean distance from the gas's level): 12 were lower by 0.2 to 1.3 eV, and 14 higher by 0.2 to 1.0. So the fastest rate at 250 °C moved over a hundredfold on 17 of 75 faces. Both searches share their potentials and their rules for sites, and can miss the same path. These are calculated steps on ideal slabs, and no forecast of whether or where a film grows, even where the methods agree. A rule that we built on such steps called 22 of 50 published cases of selective deposition rightly (44%), where always saying “no selectivity” gets 25."], "members": [{"member": "AcOH [acetic acid]", "r²SCAN+rVV10": -1.3, "rev-vdW-DF2": -1.06, "optB88-vdW": -1.6, "HSE06-D3(BJ)": -1.28, "ωB97M-V": -1.47}, {"member": "BuPO₃H₂ [butylphosphonic acid]", "r²SCAN+rVV10": -1.01, "rev-vdW-DF2": -0.88, "optB88-vdW": -1.4, "HSE06-D3(BJ)": -1.01, "ωB97M-V": -1.15}, {"member": "BuSH [butanethiol]", "r²SCAN+rVV10": -1.06, "rev-vdW-DF2": -0.95, "optB88-vdW": -1.52, "HSE06-D3(BJ)": -1.11, "ωB97M-V": -1.26}, {"member": "EtOH [ethanol]", "r²SCAN+rVV10": -0.98, "rev-vdW-DF2": -0.92, "optB88-vdW": -1.45, "HSE06-D3(BJ)": -1.1, "ωB97M-V": -1.14}, {"member": "Hacac [acetylacetone (enol)]", "r²SCAN+rVV10": -1.02, "rev-vdW-DF2": -0.9, "optB88-vdW": -1.46, "HSE06-D3(BJ)": -1.08, "ωB97M-V": -1.19}, {"member": "Si(nPr)(OMe)₃ [trimethoxy(propyl)silane]", "r²SCAN+rVV10": -0.92, "rev-vdW-DF2": -0.81, "optB88-vdW": -1.28, "HSE06-D3(BJ)": -0.95, "ωB97M-V": -1.05}, {"member": "SiMe₂(NMe₂)₂ [bis(dimethylamino)dimethylsilane]", "r²SCAN+rVV10": -1.17, "rev-vdW-DF2": -0.92, "optB88-vdW": -1.56, "HSE06-D3(BJ)": -1.28, "ωB97M-V": -1.37}, {"member": "SiMe₃(NMe₂) [(dimethylamino)trimethylsilane]", "r²SCAN+rVV10": -0.98, "rev-vdW-DF2": -0.83, "optB88-vdW": -1.4, "HSE06-D3(BJ)": -1.09, "ωB97M-V": -1.14}, {"member": "aniline", "r²SCAN+rVV10": -1.03, "rev-vdW-DF2": -0.88, "optB88-vdW": -1.42, "HSE06-D3(BJ)": -1.08, "ωB97M-V": -1.2}], "agreement": {"margin": 0.1, "all methods": {"on_each_member's_sign": {"agree": 9, "disagree": 0}, "on_each_pair's_order": {"agree": 8, "disagree": 0, "too_close_to_tell": 28}}, "rev-vdW-DF2 against r²SCAN+rVV10": {"on_each_member's_sign": {"agree": 9, "disagree": 0}, "on_each_pair's_order": {"agree": 10, "disagree": 0, "too_close_to_tell": 26}, "mean_difference": 0.147, "mean_absolute_difference_as_percent_of_the_mean_size": 13.9, "mean_absolute_difference_in_changes_between_members_as_percent_of_their_mean_size": 55.5}, "optB88-vdW against r²SCAN+rVV10": {"on_each_member's_sign": {"agree": 9, "disagree": 0}, "on_each_pair's_order": {"agree": 13, "disagree": 0, "too_close_to_tell": 23}, "mean_difference": -0.402, "mean_absolute_difference_as_percent_of_the_mean_size": 38.2, "mean_absolute_difference_in_changes_between_members_as_percent_of_their_mean_size": 48.9}, "HSE06-D3(BJ) against r²SCAN+rVV10": {"on_each_member's_sign": {"agree": 9, "disagree": 0}, "on_each_pair's_order": {"agree": 16, "disagree": 0, "too_close_to_tell": 20}, "mean_difference": -0.0567, "mean_absolute_difference_as_percent_of_the_mean_size": 5.8, "mean_absolute_difference_in_changes_between_members_as_percent_of_their_mean_size": 46.7}, "ωB97M-V against r²SCAN+rVV10": {"on_each_member's_sign": {"agree": 9, "disagree": 0}, "on_each_pair's_order": {"agree": 16, "disagree": 0, "too_close_to_tell": 20}, "mean_difference": -0.167, "mean_absolute_difference_as_percent_of_the_mean_size": 15.8, "mean_absolute_difference_in_changes_between_members_as_percent_of_their_mean_size": 21.6}}}, {"quantity": "the energy of the fastest reaction's top on the full layer, from the reactants, in eV"}, {"quantity": "the whole precursor's adsorption energy on the layer with one molecule missing, in eV", "methods_and_checks": ["Plane-wave PAW DFT on slabs in the DFT code. Learned potentials proposed the structures, r²SCAN+rVV10 converged them, and any other method is a single point on those. Energies have no zero-point terms. Each member has the fastest of its searched reactions, by transition-state theory at 250 °C and 10 Pa, so the sort can change along the series. A product can fall back until its by-product leaves, or until a further step uses it up, which is assumed to take a second. An H atom that splits off an arriving molecule on a metal is assumed not to return. The layer is one packing in a small periodic cell, on an ideal slab, and a missing molecule repeats in every cell. A real layer has a range of gaps, and boundaries and dirt, and can spread aside to make room. A co-reactant can also change it, as by hydrolysing a silane's remaining ligands. So these numbers don't say whether a real film grows. No barrier in a layer has been checked against a measurement. Forty cases on layers were searched again, from another seed and with twice the effort. In r²SCAN+rVV10, 76 bound states moved by 0.06 eV on average (5% of the binding), and three were lower by 0.2 to 0.9 eV. 126 reactions' tops moved by 0.15 eV (13% of their mean distance from the gas's level): 12 were lower by 0.2 to 1.3 eV, and 14 higher by 0.2 to 1.0. So the fastest rate at 250 °C moved over a hundredfold on 17 of 75 faces. Both searches share their potentials and their rules for sites, and can miss the same path. These are calculated steps on ideal slabs, and no forecast of whether or where a film grows, even where the methods agree. A rule that we built on such steps called 22 of 50 published cases of selective deposition rightly (44%), where always saying “no selectivity” gets 25."], "members": [{"member": "AcOH [acetic acid]", "r²SCAN+rVV10": -1.21, "rev-vdW-DF2": -0.93, "optB88-vdW": -1.45, "HSE06-D3(BJ)": -1.15, "ωB97M-V": -1.38}, {"member": "BuPO₃H₂ [butylphosphonic acid]", "r²SCAN+rVV10": -1.27, "rev-vdW-DF2": -1.07, "optB88-vdW": -1.69, "HSE06-D3(BJ)": -1.32, "ωB97M-V": -1.49}, {"member": "BuSH [butanethiol]", "r²SCAN+rVV10": -1.02, "rev-vdW-DF2": -0.85, "optB88-vdW": -1.43, "HSE06-D3(BJ)": -1.08, "ωB97M-V": -1.24}, {"member": "EtOH [ethanol]", "r²SCAN+rVV10": -1.11, "rev-vdW-DF2": -0.95, "optB88-vdW": -1.54, "HSE06-D3(BJ)": -1.17, "ωB97M-V": -1.28}, {"member": "Hacac [acetylacetone (enol)]", "r²SCAN+rVV10": -0.92, "rev-vdW-DF2": -0.76, "optB88-vdW": -1.29, "HSE06-D3(BJ)": -0.97, "ωB97M-V": -1.06}, {"member": "Si(nPr)(OMe)₃ [trimethoxy(propyl)silane]", "r²SCAN+rVV10": -1.15, "rev-vdW-DF2": -1.02, "optB88-vdW": -1.58, "HSE06-D3(BJ)": -1.21, "ωB97M-V": -1.29}, {"member": "SiMe₂(NMe₂)₂ [bis(dimethylamino)dimethylsilane]", "r²SCAN+rVV10": -1.43, "rev-vdW-DF2": -1.16, "optB88-vdW": -1.84, "HSE06-D3(BJ)": -1.66, "ωB97M-V": -1.63}, {"member": "SiMe₃(NMe₂) [(dimethylamino)trimethylsilane]", "r²SCAN+rVV10": -1.26, "rev-vdW-DF2": -1.1, "optB88-vdW": -1.69, "HSE06-D3(BJ)": -1.46, "ωB97M-V": -1.43}, {"member": "aniline", "r²SCAN+rVV10": -1.16, "rev-vdW-DF2": -0.9, "optB88-vdW": -1.51, "HSE06-D3(BJ)": -1.2, "ωB97M-V": -1.4}], "agreement": {"margin": 0.1, "all methods": {"on_each_member's_sign": {"agree": 9, "disagree": 0}, "on_each_pair's_order": {"agree": 16, "disagree": 1, "too_close_to_tell": 19}}, "rev-vdW-DF2 against r²SCAN+rVV10": {"on_each_member's_sign": {"agree": 9, "disagree": 0}, "on_each_pair's_order": {"agree": 18, "disagree": 0, "too_close_to_tell": 18}, "mean_difference": 0.199, "mean_absolute_difference_as_percent_of_the_mean_size": 17.0, "mean_absolute_difference_in_changes_between_members_as_percent_of_their_mean_size": 37.1}, "optB88-vdW against r²SCAN+rVV10": {"on_each_member's_sign": {"agree": 9, "disagree": 0}, "on_each_pair's_order": {"agree": 22, "disagree": 0, "too_close_to_tell": 14}, "mean_difference": -0.388, "mean_absolute_difference_as_percent_of_the_mean_size": 33.1, "mean_absolute_difference_in_changes_between_members_as_percent_of_their_mean_size": 35.9}, "HSE06-D3(BJ) against r²SCAN+rVV10": {"on_each_member's_sign": {"agree": 9, "disagree": 0}, "on_each_pair's_order": {"agree": 23, "disagree": 0, "too_close_to_tell": 13}, "mean_difference": -0.0767, "mean_absolute_difference_as_percent_of_the_mean_size": 7.7, "mean_absolute_difference_in_changes_between_members_as_percent_of_their_mean_size": 53.0}, "ωB97M-V against r²SCAN+rVV10": {"on_each_member's_sign": {"agree": 9, "disagree": 0}, "on_each_pair's_order": {"agree": 22, "disagree": 0, "too_close_to_tell": 14}, "mean_difference": -0.186, "mean_absolute_difference_as_percent_of_the_mean_size": 15.9, "mean_absolute_difference_in_changes_between_members_as_percent_of_their_mean_size": 24.4}}}, {"quantity": "the energy of the fastest reaction's top on the layer with one molecule missing, from the reactants, in eV"}]}